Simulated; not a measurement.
{"formula": "K6AlSb3", "space_group": "P2_1/m", "property": "Bader charges", "method": {"name": "r²SCAN+rVV10, with Bader's analysis of the density", "program": "our DFT code", "known_error": "In our tests on over 100 crystals, our DFT code's and VASP's mean charges of an element differed by 0.01 e in the median, and by about 0.3 e at most, in perchlorates, where our DFT code's match a calculation with all the electrons."}, "notes": ["A Bader charge is not an oxidation state: in a salt it's usually smaller, and in an alloy it also counts how the atoms share the space.", "Our own script averages the atoms' charges, and gives any maximum of the density on a bond between two like atoms of a non-metal or metalloid to those atoms.", "The values leave out spin–orbit coupling.", "The remaining notes are on the crystal's structure and ground state.", "Without spin–orbit coupling, a narrow gap in r²SCAN+rVV10 of a compound of Sb, Te, Hg or Tl can be too wide as well as too narrow."], "structure": {"cell": {"a": 10.292, "b": 5.967, "c": 11.933, "beta": 100.57}, "sites": [["K", "2e", 0.0401, 0.25, 0.0773], ["K", "2e", 0.0531, 0.25, 0.4549], ["K", "2e", 0.3661, 0.25, 0.9804], ["K", "2e", 0.3815, 0.25, 0.3283], ["K", "2e", 0.4073, 0.25, 0.633], ["K", "2e", 0.7481, 0.25, 0.2147], ["Al", "2e", 0.8212, 0.25, 0.72], ["Sb", "2e", 0.0765, 0.25, 0.7755], ["Sb", "2e", 0.6696, 0.25, 0.8775], ["Sb", "2e", 0.7107, 0.25, 0.5055]], "relaxed_in": "r²SCAN+rVV10", "starting_structure": "a guess, made by putting other elements into another crystal's structure, and relaxing or resizing it with learned potentials"}, "values": {"mean_charges_e": {"K": 0.74, "Al": 1.47, "Sb": -1.96}, "mean_basin_volumes_Å3": {"K": 24.7, "Al": 16.0, "Sb": 65.3}}, "ground_state": {"method": "r²SCAN+rVV10", "program": "our DFT code", "energy_above_hull_meV_per_atom": 0, "magnetic_order": "none"}, "run_times": {"this_property": ["Our DFT code, r²SCAN+rVV10 single point with Bader charges (20 atoms, 60 k-points): 35 s on 16 vCPUs (Intel Xeon)."]}}